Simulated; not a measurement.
{"material": "Pnma Bi₂S₃(100) on Fm-3m CeO₂(110)", "family": "junctions of semiconductors and insulators", "design": {"substrate": "CeO2", "film": "Bi2S3", "fit": 1}, "method": "One abrupt interface between two stoichiometric slabs in vacuum, at 0 K, with the film strained to the substrate. Indices are on the axes of each space group's standard setting. Each crystal was relaxed beforehand in r²SCAN+rVV10 in VASP. The learned potential PET-MAD ranked its faces and endings, and with D3 chose the arrangement, and but for magnetic metals and some other magnets set the film's thinning and inner displacements and each slab's far face, which DFT holds as they are. r²SCAN+rVV10 in our DFT code (PAW, 480 eV, dipole correction) relaxed up to 6 Å on each side of the interface, and the same atoms of each slab alone, for up to three pairs of endings. The values are those of the pair with the highest work of separation less the cost of its two cuts, which is the potential's less what the bare slabs gain in DFT. Band edges are those of the unstrained bulk crystals in HSE06, plus any spin–orbit shift, lined up by the atoms' potentials in each slab's middle, and followed to the interface along any field there. The spin–orbit shifts of Bi₂S₃ are HSE06's own, on that build. They're how far the whole zone's edges move, against the mean potential, when the coupling is turned on. The spin–orbit shifts of CeO₂ are from r²SCAN in VASP.", "check_against_measurements": {"summary": "The valence offsets were compared with published measurements on 103 pairs, whatever face was measured, and the conduction offsets on 40, many of them derived from measured gaps. They were 0.91 and 0.93 eV off (root mean square). Half of the valence offsets were within 0.38 eV, but 19 missed by over 1 eV, and the worst by 3.9 eV. Sorted afterwards, those with a face that is said to be made neutral by a partly filled plane, or with a warning of a field, did no better than predicting no change, and those with a gap of over 6 eV were about 1.2 eV off. The work and the dipole are unchecked. About a fifth of the library was added after this comparison: most of its magnets, ordered alloys and semimetals, every crystal of over 24 atoms, and those with Pr, Nd or a noble gas.", "properties": {"valence offset": {"bar": "missed, with a mean error in a change of 0.92 eV, against a bar of 0.35 and 1.76 for predicting no change", "least_change_taken_as_resolved": "0.95 eV"}, "conduction offset": {"bar": "missed, with a mean error in a change of 0.70 eV, against a bar of 0.35 and 1.42 for predicting no change", "least_change_taken_as_resolved": "0.95 eV"}}}, "known_limit": "Our DFT code often warns that a k-mesh, which is shifted off Γ, lacks the crystal's symmetry. For 107 bulk crystals with that warning, the HSE06 gaps were within 0.1 eV of VASP's. Its effect on the slabs is untested.", "warnings": ["Nothing tests how far the two crystals would react in time, or whether this interface could be grown. Other faces, endings or oxygen contents can give very different values."], "caution": "Some of these results are doubtful; see the notes after them.", "substrate": {"formula": "CeO2", "space_group": "Fm-3m", "lattice_lengths_A": [5.422, 5.422, 5.422], "face": "(110)", "cells_in_the_ending": 1, "outer_planes_before_relaxing": "CeO₂, CeO₂ at 1.9 Å", "on_the_relaxed_bare_face": "each element's outermost atom lies at a depth of 0.0 Å for O and 0.1 Å for Ce", "hse06_gap_eV": 3.48, "r2scan_rvv10_gap_without_spin_orbit_coupling_eV": 2.23, "spin_orbit_coupling_included": true, "bare_ionisation_energy_eV": 6.13, "bare_electron_affinity_eV": 2.65}, "film": {"formula": "Bi2S3", "space_group": "Pnma", "lattice_lengths_A": [11.379, 3.986, 11.102], "face": "(100)", "cells_in_the_ending": 1, "outer_planes_before_relaxing": "S, Bi at 0.6 Å, S at 1.0 Å, S at 1.9 Å", "on_the_relaxed_bare_face": "each element's outermost atom lies at a depth of 0.0 Å for S and 0.9 Å for Bi", "note": "The lattice lengths are the unstrained crystal's, and the bare levels the strained film's.", "hse06_gap_eV": 1.47, "r2scan_rvv10_gap_without_spin_orbit_coupling_eV": 1.64, "spin_orbit_coupling_included": true, "bare_ionisation_energy_eV": 6.13, "bare_electron_affinity_eV": 4.66}, "fit": "1 cell of Bi₂S₃(100) on 2 of CeO₂(110), with [010] along [1-10], in 41.6 Å² and 100 atoms; the film is strained by −2.3% and −3.8% in the plane and +3.6% along its normal", "values": {"valence_offset_eV": 1.28, "conduction_offset_eV": -0.73, "work_of_separation_J_per_m2": 0.52, "shortest_distance_across_A": 2.43, "interface_dipole_eV": 1.28, "alignment": "straddling (type I), with the lower conduction edge in Bi₂S₃ and the higher valence edge in Bi₂S₃"}, "standard_errors": {}, "definitions": {"valence_offset_eV": "The film's valence edge less the substrate's.", "conduction_offset_eV": "The film's conduction edge less the substrate's.", "work_of_separation_J_per_m2": "The energy to part the interface into two relaxed slabs, with the film still strained.", "shortest_distance_across_A": "The shortest distance between an atom of the substrate and one of the film.", "interface_dipole_eV": "How far joining raises the film's levels against the substrate's, from where a common vacuum level puts them."}, "search": ["the learned potential PET-MAD, with D3's dispersion, relaxed 32 placings, and has a work of separation of 0.64 J/m² for this one", "CeO₂ ends, before relaxing and in one cell of its face, in CeO₂, CeO₂ at 1.9 Å", "Bi₂S₃ ends, before relaxing and in one cell of its face, in S, Bi at 0.6 Å, S at 1.0 Å, S at 1.9 Å"], "other_endings": [], "bonding": "shortest distance across 2.43 Å (Bi–O, the film's atom first); contacts within 1.17 times their covalent radii and 0.7 Å of both atoms' shortest: Bi–O 2.4 per nm² at 2.43 Å, S–Ce 2.4 per nm² at 2.94 Å", "structure": {"cell_A": [[3.834, 0.0, 0.0], [0.0, 10.844, 0.0], [0.0, 0.0, 56.0]], "symbols": "Ce O O Ce O O Ce O O Ce O O Ce O O Ce O O Ce O O Ce O O Ce O O Ce O O Ce O O Ce O O Ce O O Ce O O Ce O O Ce O O Ce O O Ce O O Ce O O Ce O O S Bi S S Bi Bi S S Bi S S Bi S S Bi Bi S S Bi S S Bi S S Bi Bi S S Bi S S Bi S S Bi Bi S S Bi S", "substrate_atoms": 60, "positions_from_the_learned_potential_A": [[1.92, 2.71, 7.12], [3.83, 3.99, 7.0], [0.0, 1.42, 7.0], [0.0, 10.84, 8.76], [1.92, 1.36, 8.87], [1.92, 4.06, 8.87], [1.92, 2.71, 10.83], [3.83, 4.06, 10.79], [0.0, 1.35, 10.79], [3.83, 0.0, 12.7], [1.92, 1.36, 12.7], [1.92, 4.07, 12.7], [1.92, 2.71, 14.61], [3.83, 4.07, 14.61], [0.0, 1.36, 14.61], [0.0, 0.0, 16.53], [1.92, 1.36, 16.53], [1.92, 4.07, 16.53], [1.92, 2.71, 18.45], [0.0, 4.07, 18.45], [3.83, 1.36, 18.45], [0.0, 10.84, 20.33], [1.92, 1.34, 20.36], [1.92, 4.07, 20.34], [1.92, 2.74, 22.32], [0.0, 4.09, 22.22], [0.0, 1.38, 22.28], [0.0, 0.11, 24.08], [1.92, 1.3, 24.15], [1.92, 4.11, 24.04], [1.92, 8.13, 7.12], [3.83, 9.41, 7.0], [0.0, 6.84, 7.0], [0.0, 5.42, 8.76], [1.92, 6.78, 8.87], [1.92, 9.48, 8.87], [1.92, 8.13, 10.83], [3.83, 9.48, 10.79], [0.0, 6.78, 10.79], [3.83, 5.42, 12.7], [1.92, 6.78, 12.7], [1.92, 9.49, 12.7], [1.92, 8.13, 14.61], [3.83, 9.49, 14.61], [0.0, 6.78, 14.61], [0.0, 5.42, 16.53], [1.92, 6.78, 16.53], [1.92, 9.49, 16.53], [1.92, 8.13, 18.45], [0.0, 9.49, 18.45], [3.83, 6.78, 18.45], [0.0, 5.43, 20.3], [1.92, 6.78, 20.35], [1.92, 9.48, 20.39], [1.92, 8.1, 22.38], [3.83, 9.54, 22.39], [3.83, 6.79, 22.23], [0.01, 5.39, 24.02], [1.92, 6.68, 24.0], [1.91, 9.54, 24.45], [1.9, 1.92, 49.0], [3.82, 3.54, 48.14], [3.82, 9.75, 48.05], [1.9, 5.41, 46.81], [1.9, 0.2, 46.82], [3.82, 7.47, 46.05], [3.82, 2.48, 45.81], [1.9, 8.9, 44.85], [1.9, 4.24, 44.43], [3.82, 6.07, 43.77], [1.9, 0.69, 42.96], [3.81, 9.73, 42.33], [3.81, 3.45, 41.92], [1.9, 8.0, 40.94], [1.9, 2.1, 40.65], [3.81, 5.88, 40.21], [3.81, 10.83, 39.92], [1.9, 4.52, 38.95], [1.9, 9.1, 38.54], [3.82, 7.29, 37.9], [1.9, 1.87, 37.06], [3.82, 3.67, 36.44], [3.82, 9.95, 36.02], [1.9, 5.4, 35.05], [1.9, 0.46, 34.74], [3.81, 7.52, 34.32], [3.82, 2.58, 34.02], [1.9, 8.88, 33.05], [1.9, 4.31, 32.64], [3.81, 6.12, 32.01], [1.9, 0.65, 31.14], [3.81, 9.64, 30.49], [3.81, 3.4, 30.21], [1.9, 7.92, 29.32], [1.9, 2.04, 28.89], [3.82, 5.72, 28.62], [3.82, 0.06, 28.02], [1.9, 4.52, 27.2], [1.91, 8.97, 26.74], [3.82, 7.26, 26.31]], "relaxed_positions_A": [[1.92, 2.71, 7.12], [3.83, 3.99, 7.0], [0.0, 1.42, 7.0], [0.0, 10.84, 8.76], [1.92, 1.36, 8.87], [1.92, 4.06, 8.87], [1.92, 2.71, 10.83], [3.83, 4.06, 10.79], [0.0, 1.35, 10.79], [3.83, 0.0, 12.7], [1.92, 1.36, 12.7], [1.92, 4.07, 12.7], [1.92, 2.71, 14.61], [3.83, 4.07, 14.61], [0.0, 1.36, 14.61], [0.0, 0.0, 16.53], [1.92, 1.36, 16.53], [1.92, 4.07, 16.53], [1.92, 2.71, 18.45], [0.0, 4.07, 18.45], [3.83, 1.36, 18.45], [-0.0, 10.84, 20.35], [1.92, 1.34, 20.36], [1.92, 4.07, 20.34], [1.92, 2.74, 22.31], [0.0, 4.08, 22.22], [-0.0, 1.36, 22.28], [-0.0, 0.09, 24.08], [1.92, 1.27, 24.15], [1.92, 4.1, 24.05], [1.92, 8.13, 7.12], [3.83, 9.41, 7.0], [0.0, 6.84, 7.0], [0.0, 5.42, 8.76], [1.92, 6.78, 8.87], [1.92, 9.48, 8.87], [1.92, 8.13, 10.83], [3.83, 9.48, 10.79], [0.0, 6.78, 10.79], [3.83, 5.42, 12.7], [1.92, 6.78, 12.7], [1.92, 9.49, 12.7], [1.92, 8.13, 14.61], [3.83, 9.49, 14.61], [0.0, 6.78, 14.61], [0.0, 5.42, 16.53], [1.92, 6.78, 16.53], [1.92, 9.49, 16.53], [1.92, 8.13, 18.45], [0.0, 9.49, 18.45], [3.83, 6.78, 18.45], [-0.0, 5.43, 20.32], [1.92, 6.79, 20.36], [1.92, 9.49, 20.4], [1.92, 8.1, 22.37], [3.83, 9.53, 22.38], [3.83, 6.79, 22.24], [-0.0, 5.39, 24.04], [1.91, 6.67, 24.02], [1.91, 9.53, 24.44], [1.91, 1.94, 49.06], [3.83, 3.57, 48.19], [3.83, 9.77, 48.11], [1.91, 5.43, 46.87], [1.91, 0.22, 46.88], [3.82, 7.49, 46.1], [3.83, 2.51, 45.86], [1.91, 8.93, 44.9], [1.91, 4.26, 44.49], [3.83, 6.09, 43.83], [1.9, 0.72, 43.01], [3.82, 9.76, 42.39], [3.82, 3.47, 41.97], [1.9, 8.02, 41.0], [1.9, 2.12, 40.7], [3.82, 5.9, 40.27], [3.82, 10.86, 39.97], [1.9, 4.54, 39.0], [1.9, 9.12, 38.59], [3.82, 7.32, 37.96], [1.9, 1.89, 37.11], [3.82, 3.69, 36.49], [3.82, 9.98, 36.08], [1.9, 5.43, 35.1], [1.9, 0.48, 34.8], [3.82, 7.55, 34.38], [3.82, 2.6, 34.07], [1.9, 8.9, 33.11], [1.9, 4.34, 32.69], [3.82, 6.14, 32.07], [1.91, 0.66, 31.22], [3.82, 9.64, 30.57], [3.82, 3.42, 30.28], [1.91, 7.94, 29.35], [1.9, 2.03, 28.98], [3.82, 5.69, 28.64], [3.82, 0.05, 28.09], [1.9, 4.5, 27.23], [1.91, 8.95, 26.79], [3.82, 7.25, 26.32]], "largest_force_eV_per_A": 0.031}, "notes_on_the_results": {"warnings": ["The comparison with measurements had no search of the whole zone, and took every spin–orbit shift from r²SCAN, so it doesn't test how the edges of Bi₂S₃ are found here."]}, "run_times": ["structure search with the learned potential PET-MAD and D3 (100 atoms): 286 s on 16 vCPUs (AMD EPYC).", "r²SCAN+rVV10 potentials and edges of a bulk crystal in our DFT code (3 atoms): 14 s on 16 vCPUs (AMD EPYC).", "HSE06 band edges of a bulk crystal in our DFT code (3 atoms): 74 s on 16 vCPUs (AMD EPYC).", "r²SCAN+rVV10 potentials and edges of a bulk crystal in our DFT code (20 atoms): 10 s on 16 vCPUs (Intel Xeon).", "HSE06 band edges of a bulk crystal in our DFT code (20 atoms): 10 s on 60 vCPUs (AMD EPYC).", "r²SCAN+rVV10 relaxation of a slab in our DFT code, 3 runs (60 to 100 atoms): 361 to 3,776 s each on 16 vCPUs (Intel Xeon).", "r²SCAN+rVV10 single point of a slab in our DFT code, 2 runs (60 to 100 atoms): 281 to 1,315 s each on 16 vCPUs (Intel Xeon).", "r²SCAN+rVV10 relaxation of a slab in our DFT code (40 atoms): 43 s on 16 vCPUs (Intel Xeon).", "r²SCAN+rVV10 single point of a slab in our DFT code (40 atoms): 25 s on 16 vCPUs (Intel Xeon).", "HSE06 band edges of CeO₂, at listed points and over the zone, in our DFT code (3 atoms): 7 s on 16 vCPUs (AMD EPYC).", "HSE06 band edges of Bi₂S₃, at listed points and over the zone, in our DFT code (20 atoms): 26 s on 16 vCPUs (AMD EPYC).", "HSE06 band edges of Bi₂S₃ over the zone, without and with spin–orbit coupling, each started from r²SCAN, in our DFT code (20 atoms): 191 s on 16 vCPUs (Intel Xeon)."]}